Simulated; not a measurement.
{"property": "local vibrational modes of a defect", "host": "wurtzite ZnO", "formula": "ZnO", "defect": "Ag on a site of Zn paired with an interstitial H", "symbol": "Ag_Zn–H_i", "charge": "0", "space_group_of_the_host": "P6_3mc", "series": ["Local modes of an interstitial H paired with another defect, in wurtzite ZnO", "Local modes of Ag_Zn–H_i in wurtzite ZnO, by charge", "Local modes of Ag_Zn–H_i(0) across hosts"], "method": "Every value is calculated by DFT, and not measured, in the plane-wave PAW program VASP 6.6.1, and is in the meta-GGA r²SCAN unless it's under another method's name. The cell has 72 sites, on the lattice of r²SCAN in our DFT code, with one mean-value k-point, a cutoff of 500 eV and the PAW files Ag_sv_GW, H_GW, O_GW_new and Zn_GW. Each run began with a rough one in PBEsol. The form and spin that it starts from were the lowest at this charge in HSE06, in a search of many sites, shapes and spins in our DFT code, on an earlier build, in which this charge is stable for some Fermi levels. That leaves out states whose carrier spreads into the host's bands. Such a search misses a lower form in about 4% of cases. r²SCAN relaxed that start, and moved the light atom (H#1) by ±0.02 Å along three axes. The other force constants began as the perfect supercell's in r²SCAN, with guessed springs for new bonds. Those that a local mode needs were then calculated, by further moves along it, until at least 95% of it lay along calculated moves. That analysis is by our own code. To compare methods, the screened hybrid HSE06 and the GGAs PBEsol and RPBE were each set to relax the defect in that cell, and to move it there along the highest of those modes, up to three (only the highest of a degenerate set), allowing for a small change in their shape. All keep that one lattice. Each method's own would change its values. A stretch's anharmonic levels solve Schrödinger's equation on r²SCAN's curve along that mode alone. That leaves out its coupling to bends, rotation and the neighbours' own motion, which matters most for H between two atoms or in a strong hydrogen bond. There is no dispersion term, spin–orbit coupling, temperature or zero-point expansion of the lattice.", "lab_check": "For modes of H, r²SCAN passed a check against 43 measured lines, mostly stretches, in Si, Ge, III–V and II–VI compounds and oxides. Taking the anharmonic fundamental where one is given, it was 3.3% off on average and 12% at worst, and its changes between defects in one host were 15% off, with the right sign in all 61 that were over 3%. Ten of those stretches have only a harmonic value, which was 5% too high on average. With the same anharmonic shifts, HSE06 was about 4% off (mostly too high), PBEsol 6% (mostly too low) and RPBE 3%. Over both H and heavier atoms, 45 isotope shifts were 4.6% off. Most of the measured lines were read in abstracts, reviews and tables, and no mode in a gap of the host's bands was among them.", "known_error": "In 95 defects in oxides, nitrides and other crystals with wide gaps, a cell of about twice this size changed local modes by 0.5% on average and 2.6% at most, but for one that relaxed otherwise. A 2×2×2 k-mesh changed those of about 120 defects by 0.2% on average and 3% at most. Harder PAW files at 950 eV changed 115 defects' modes by 0.5% on average and 7% at most. Moving every atom changed three defects' by at most 0.2%. A mode near a band's edge can count as local in one cell and not in another, and one can be missed if it's weakly localised, above all in a gap, or if it lies mostly on a displaced neighbour. Under 1,000 cm⁻¹ HSE06's values, which come from its forces, are now and then rough. ", "definitions": "A local mode here lies outside the perfect crystal's phonon bands (over 1% above their top, or in a gap and 2.5% clear of them), and has at least 30% of its kinetic energy on the light atoms and their neighbours. The defect's other atoms may have modes of their own, which are given apart, and only where they were calculated and lie over 2% above the bands. The point group is that of the atoms within about 3 Å of the defect, to 0.05 Å. Modes that it makes degenerate are given as one, at their mean, since the cell's shape and its k-points can split them, and can lower the point group too. Wavenumbers are harmonic unless they're called anharmonic, and are for each element's commonest isotope. Whether a mode shows in infrared absorption or Raman scattering isn't calculated. A light atom's force constants and own wavenumbers are with every other atom held, along its three principal axes, and aren't lines of a spectrum. Its quartiles are those of the wavenumbers among which its kinetic energy along that axis is shared once all atoms move. Inside the host's bands these are rough, since they rest mostly on the perfect crystal's force constants, and are no sharp lines. A small v is a vacancy.", "structure_in_r²SCAN": {"shape": "One H lies between the sites, with 1 O at 0.98 Å. One Ag lies 0.72 Å from a 4-fold site of Zn, with 1 H at 1.96 Å, 3 O at 2.18 to 2.20 Å and 1 Zn at 2.82 Å. Those two atoms are 1.96 Å apart.", "point_group": "Cs", "atoms_Å": {"H#1": "0.000 0.000 0.000", "O#2": "-0.009 -0.940 -0.282", "Ag#3": "-0.030 1.778 0.822"}, "largest_force_left_eV/Å": 0.009}, "electrons_in_r²SCAN": {"net_spin_μB": 0, "least_gap_within_one_spin_at_the_k_point_eV": 1.96, "energies_of_other_net_spins_above_it_unrelaxed_eV": {"2 μB": 2.05}}, "top_of_the_host's_phonon_bands_in_r²SCAN": "584 cm⁻¹, from the force constants of a perfect cell of 140 sites. Those lack the long-range field of the longest longitudinal optical waves, which may lie higher, or in a gap. Without that field a gap among the optical bands can also close, and a mode in it then isn't listed.", "local_modes": [{"r²SCAN_wavenumber_cm⁻¹": 3376, "degeneracy": 1, "lies": "478% above the host's phonon bands", "motion": "It mainly stretches O#2–H#1.", "shares_of_its_kinetic_energy": {"H#1": 0.94, "O#2": 0.06}, "moves_for_a_longest_of_1": {"H#1": "0.01 0.96 0.29", "O#2": "0.00 -0.06 -0.02"}, "changes_of_bonds_with_those_moves": {"H#1–O#2": 1.06, "H#1–Ag#3": -0.99}, "direction_of_H#1's_move": "73° from the c axis", "isotopes_in_r²SCAN": [{"change": "D in place of H at H#1", "wavenumber_cm⁻¹": 2455, "shift_cm⁻¹": -920.1, "ratio_of_H's_to_D's": 1.375}, {"change": "¹⁸O in place of ¹⁶O at O#2", "wavenumber_cm⁻¹": 3365, "shift_cm⁻¹": -10.7}], "anharmonic_in_r²SCAN": {"fundamental_cm⁻¹": 3150, "change_from_the_harmonic_%": -6.7, "first_overtone_cm⁻¹": 6083, "fundamental_with_D_cm⁻¹": 2336, "ratio_of_H's_to_D's": 1.348, "change_in_O#2–H#1_in_Å_and_energy_in_eV": ["-0.261 2.927", "-0.131 0.483", "0.000 0.000", "0.131 0.244", "0.261 0.721", "0.392 1.247", "0.523 1.823"]}, "by_method_cm⁻¹": {"r²SCAN": 3376, "HSE06": 3567, "PBEsol": 3200, "RPBE": 3316}, "methods'_range_as_%_of_their_mean": 10.9}, {"r²SCAN_wavenumber_cm⁻¹": 728, "degeneracy": 1, "lies": "25% above the host's phonon bands", "motion": "H#1 moves across its bond to O#2: a bend, or wag.", "shares_of_its_kinetic_energy": {"H#1": 0.91, "O#2": 0.06}, "moves_for_a_longest_of_1": {"H#1": "-0.03 0.27 -0.96", "O#2": "0.00 -0.03 0.06"}, "changes_of_bonds_with_those_moves": {"H#1–Ag#3": 0.16}, "direction_of_H#1's_move": "16° from the c axis", "isotopes_in_r²SCAN": [{"change": "D in place of H at H#1", "no_value": "It then mixes with other modes, or no longer counts as local."}, {"change": "¹⁸O in place of ¹⁶O at O#2", "wavenumber_cm⁻¹": 725, "shift_cm⁻¹": -2.4}], "by_method_cm⁻¹": {"r²SCAN": 728, "HSE06": 737, "PBEsol": 737, "RPBE": 732}, "methods'_range_as_%_of_their_mean": 1.3}, {"r²SCAN_wavenumber_cm⁻¹": 720, "degeneracy": 1, "lies": "23% above the host's phonon bands", "motion": "H#1 moves across its bond to O#2: a bend, or wag.", "shares_of_its_kinetic_energy": {"H#1": 0.89, "O#2": 0.09}, "moves_for_a_longest_of_1": {"H#1": "1.00 0.00 -0.03", "O#2": "-0.08 0.00 0.00"}, "direction_of_H#1's_move": "88° from the c axis", "isotopes_in_r²SCAN": [{"change": "D in place of H at H#1", "no_value": "It then mixes with other modes, or no longer counts as local."}, {"change": "¹⁸O in place of ¹⁶O at O#2", "wavenumber_cm⁻¹": 716, "shift_cm⁻¹": -3.3}], "by_method_cm⁻¹": {"r²SCAN": 720, "HSE06": 728, "PBEsol": 731, "RPBE": 703}, "methods'_range_as_%_of_their_mean": 3.9}, {"r²SCAN_wavenumber_cm⁻¹": 360, "degeneracy": 1, "lies": "in the gap between the host's phonon bands, from 269 to 379 cm⁻¹", "motion": "It's mostly a motion of other atoms, with under a tenth of its kinetic energy on H#1.", "shares_of_its_kinetic_energy": {"O#2": 0.74, "H#1": 0.05, "Ag#3": 0.02}, "moves_for_a_longest_of_1": {"H#1": "-0.09 -0.98 -0.09", "O#2": "-0.04 -0.94 -0.35", "Ag#3": "0.00 0.06 0.01"}, "changes_of_bonds_with_those_moves": {"H#1–Ag#3": 0.99}, "isotopes_in_r²SCAN": [{"change": "D in place of H at H#1", "wavenumber_cm⁻¹": 352, "shift_cm⁻¹": -8.4, "ratio_of_H's_to_D's": 1.024}, {"change": "¹⁸O in place of ¹⁶O at O#2", "wavenumber_cm⁻¹": 344, "shift_cm⁻¹": -16.1}]}], "light_atoms_in_r²SCAN": [{"atom": "H#1", "neighbours_Å": {"O#2": 0.981, "Ag#3": 1.96}, "angle_between_them_°": 172, "principal_axes": [{"axis": "-0.01 -0.96 -0.29", "force_constant_eV/Å²": 39.8, "own_wavenumber_cm⁻¹": 3279, "quartiles_cm⁻¹": [3380, 3380, 3380]}, {"axis": "0.05 -0.29 0.96", "force_constant_eV/Å²": 1.84, "own_wavenumber_cm⁻¹": 706, "quartiles_cm⁻¹": [730, 730, 730]}, {"axis": "1.00 0.01 -0.05", "force_constant_eV/Å²": 1.78, "own_wavenumber_cm⁻¹": 693, "quartiles_cm⁻¹": [720, 720, 720]}], "harmonic_zero_point_energy_saved_by_D_meV": 83}], "bonds_by_method_Å": {"H#1–O#2": {"r²SCAN": 0.981, "HSE06": 0.972, "PBEsol": 0.999, "RPBE": 0.987}}, "host_crystal": {"primitive_cell_Å": ["3.2354 0.0000 0.0000", "-1.6177 2.8020 0.0000", "0.0000 0.0000 5.2115"], "supercell_matrices": {"72 sites": [[-1, -3, -1], [1, 3, -1], [3, 0, -1]]}}, "run_times": ["r²SCAN relaxation, force constants and local modes, in VASP, in the small cell (73 atoms): 6,565 s on 16 vCPUs (Intel Xeon).", "HSE06 relaxation and displacements, in VASP, in the small cell (73 atoms): 3,395 s on 32 vCPUs (Intel Xeon).", "PBEsol relaxation and displacements, in VASP, in the small cell (73 atoms): 494 s on 16 vCPUs (AMD EPYC).", "RPBE relaxation and displacements, in VASP, in the small cell (73 atoms): 989 s on 16 vCPUs (AMD EPYC).", "r²SCAN single point at another spin, in VASP, in the small cell (73 atoms): 332 s on 16 vCPUs (AMD EPYC)."]}